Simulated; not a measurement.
{"formula": "CmSb3S6", "space_group": "P2_1/m", "property": "Bader charges", "method": {"name": "r²SCAN+rVV10, with Bader's analysis of the density", "program": "our DFT code", "known_error": "In our tests on over 100 crystals, our DFT code's and VASP's mean charges of an element differed by 0.01 e in the median, and by about 0.3 e at most, in perchlorates, where our DFT code's match a calculation with all the electrons."}, "notes": ["Sites are numbered by element in the order of the structure's list, and are given only where an element's atoms differ by 0.05 e or more.", "A Bader charge is not an oxidation state: in a salt it's usually smaller, and in an alloy it also counts how the atoms share the space.", "Our own script averages the atoms' charges, and gives any maximum of the density on a bond between two like atoms of a non-metal or metalloid to those atoms.", "The values leave out spin–orbit coupling.", "The remaining notes are on the crystal's structure and ground state.", "Nearly all the compounds of Cm from which the hull is built are copies of like elements' compounds, so a missing competing phase is likelier than usual.", "Without spin–orbit coupling, a narrow gap in r²SCAN+rVV10 of a compound of Sb, Te, Hg or Tl can be too wide as well as too narrow.", "r²SCAN+rVV10 can choose the wrong magnetic order, or give one to a crystal that really has none."], "values": {"mean_charges_e": {"Cm": 1.85, "Sb": 1.27, "S": -0.94}, "charges_of_unlike_sites_e": {"Sb1": 1.26, "Sb2": 1.25, "Sb3": 1.3, "S1": -0.82, "S2": -0.87, "S3": -0.85, "S4": -1.0, "S5": -1.0, "S6": -1.11}, "mean_basin_volumes_Å3": {"Cm": 18.7, "Sb": 23.2, "S": 26.5}}, "structure": {"cell": {"a": 11.282, "b": 3.842, "c": 11.576, "beta": 99.22}, "sites": [["Cm", "2e", 0.1846, 0.25, 0.0242], ["Sb", "2e", 0.3364, 0.25, 0.4117], ["Sb", "2e", 0.58, 0.25, 0.1647], ["Sb", "2e", 0.9773, 0.25, 0.7022], ["S", "2e", 0.1194, 0.25, 0.4438], ["S", "2e", 0.2722, 0.25, 0.7916], ["S", "2e", 0.6236, 0.25, 0.4452], ["S", "2e", 0.6212, 0.25, 0.9627], ["S", "2e", 0.7911, 0.25, 0.7861], ["S", "2e", 0.9585, 0.25, 0.114]], "relaxed_in": "r²SCAN+rVV10", "starting_structure": "a guess, made by putting other elements into another crystal's structure, with its cell estimated from like compounds, by learned potentials and a fit to DFT's volumes"}, "ground_state": {"method": "r²SCAN+rVV10", "program": "our DFT code", "energy_above_hull_meV_per_atom": 3, "magnetic_order": "antiferromagnetic"}, "run_times": {"this_property": ["Our DFT code, r²SCAN+rVV10 single point with Bader charges (20 atoms, 90 k-points, spin-polarised): 1.9 min on 16 vCPUs (Intel Xeon)."]}}